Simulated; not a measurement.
{"formula": "MgRh4Si6", "space_group": "I-42m", "property": "orbital make-up of the electronic states", "method": {"name": "r²SCAN, with Löwdin's projections of the states", "program": "our DFT code", "known_error": "In our tests on 61 crystals, our DFT code and VASP agreed within 0.05 eV on a centre and 1 point on a share nine times in ten, but another choice of orbitals often changes a share by 10 to 60% of itself, and typically moves a centre by 0.1 eV, or by 0.3 for an early metal's d and 0.7 for a metal's p."}, "notes": ["Our DFT code projects the states on free atoms' orbitals, made orthogonal by Löwdin's method, and our own script averages over energy, so counts and shares are approximate.", "A shell's centre is the mean energy of the middle 80% of its filled states, over all its element's atoms, and its marks are the means around their 10% and 90% points. Its count includes its share of the bonds, so a formally empty shell has one too.", "Energies are from the Fermi level, and states are counted down to −12 eV, or −17 for Si 3p. A shell may have gaps between its marks, so its centre is a mean and needn't be a level. Weight in a distant band can pull a mark far out, and the centre too.", "Densities of states are of both spins, and are converged to about 5%, except beside narrow peaks and in dips. Those at the Fermi level are averaged over about 0.1 eV, so beside a steep edge they take in its tail.", "The rest of the states lies in shells that aren't named, such as most elements' outer s, or in no orbital, as between the atoms. Most metals' empty p shells aren't projected on, so their neighbours' counts and shares take in part of that weight."], "structure": {"cell": {"a": 6.256, "c": 8.792}, "sites": [["Mg", "2a", 0, 0, 0], ["Rh", "8i", 0.1908, 0.1908, 0.417], ["Si", "4c", 0, 0.5, 0], ["Si", "8i", 0.1575, 0.1575, 0.7017]], "relaxed_in": "r²SCAN", "starting_structure": "a guess, made by putting other elements into a known structure and scaling its cell"}, "values": {"filled_shells": {"Rh 4d": {"electrons_per_atom": 8.4, "centre_eV": -4.02, "lower_mark_eV": -6.7, "upper_mark_eV": -2.1}, "Si 3p": {"electrons_per_atom": 2.7, "centre_eV": -4.14, "lower_mark_eV": -8.0, "upper_mark_eV": -1.2}}, "states_at_the_fermi_level_per_eV_per_atom": 0.11, "mean_states_per_eV_per_atom_in_ranges_from_the_fermi_level": {"−1.5 to 0 eV": 0.26, "−0.3 to 0 eV": 0.13, "0 to 0.3 eV": 0.15, "0 to 1.5 eV": 0.33}, "shares_at_the_fermi_level_percent": {"Si 3p": 49, "Rh 4d": 30, "the rest": 21}, "states_at_the_fermi_level_per_eV_per_atom_of_its_element": {"Rh 4d": 0.093, "Si 3p": 0.1}}, "ground_state": {"method": "r²SCAN", "program": "our DFT code", "energy_above_hull_meV_per_atom": 76, "magnetic_order": "none"}, "notes_on_the_results": {"notes": ["Within 1.5 eV of the Fermi level the density of states, per eV and atom and averaged over about 0.1 eV, is highest (0.53) at +0.80 eV. Within 1.5 eV of the Fermi level it is lowest (0.11) at the Fermi level."]}, "run_times": {"this_property": ["Our DFT code, r²SCAN single point with density of states (11 atoms, 8×8×8 k-mesh, 15×15×15 k-mesh for the density of states): 28 s on 16 vCPUs (AMD EPYC)."]}}